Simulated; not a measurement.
{"formula": "Y3NS3", "space_group": "P2_1/c", "property": "Bader charges", "method": {"name": "r²SCAN, with Bader's analysis of the density", "program": "our DFT code", "known_error": "In our tests on over 100 crystals, our DFT code's and VASP's mean charges of an element differed by 0.01 e in the median, and by about 0.3 e at most, in perchlorates, where our DFT code's match a calculation with all the electrons."}, "notes": ["A Bader charge is not an oxidation state: in a salt it's usually smaller, and in an alloy it also counts how the atoms share the space.", "Our own script averages the atoms' charges, and gives any maximum of the density on a bond between two like atoms of a non-metal or metalloid to those atoms.", "The remaining notes are on the crystal's structure and ground state.", "The gap in r²SCAN is typically 20 to 30% too narrow, by our tests."], "caution": "The crystal's structure or ground state is in some doubt; see the notes after the results.", "structure": {"cell": {"a": 7.379, "b": 11.22, "c": 7.841, "beta": 106.14}, "sites": [["Y", "4e", 0.1247, 0.0404, 0.3558], ["Y", "4e", 0.2673, 0.7205, 0.1403], ["Y", "4e", 0.3295, 0.0971, 0.8164], ["N", "4e", 0.1773, 0.5354, 0.128], ["S", "4e", 0.0022, 0.7267, 0.8048], ["S", "4e", 0.296, 0.5278, 0.5964], ["S", "4e", 0.4536, 0.1996, 0.5359]], "relaxed_in": "r²SCAN", "starting_structure": "a guess, made by putting other elements into another crystal's structure, and relaxing or resizing it with learned potentials"}, "values": {"mean_charges_e": {"Y": 2.03, "N": -1.83, "S": -1.42}, "mean_basin_volumes_Å3": {"Y": 14.7, "N": 16.7, "S": 31.7}}, "ground_state": {"method": "r²SCAN", "program": "our DFT code", "energy_above_hull_meV_per_atom": 42, "magnetic_order": "none"}, "notes_on_the_results": {"notes": ["The remaining notes are on the crystal's structure and ground state.", "Another structure of this formula, one built by analogy with a form of Dy₃NS₃, in space group Pnma, lies 34 meV per atom below the crystal."]}, "run_times": {"this_property": ["Our DFT code, r²SCAN single point with Bader charges (28 atoms, 60 k-points): 25 s on 16 vCPUs (Intel Xeon)."]}}